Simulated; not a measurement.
{"material": "Fm-3m NiSi₂(110) on P4/nmm LaSF(001)", "family": "metals on semiconductors and insulators", "design": {"substrate": "LaSF", "film": "NiSi2", "fit": 1}, "method": "One abrupt interface between two stoichiometric slabs in vacuum, at 0 K, with the film strained to the substrate. Indices are on the axes of each space group's standard setting. Each crystal was relaxed beforehand in r²SCAN+rVV10 in VASP. The learned potential PET-MAD ranked its faces and endings, and with D3 chose the arrangement, and but for magnetic metals and some other magnets set the film's thinning and inner displacements and each slab's far face, which DFT holds as they are. r²SCAN+rVV10 in our DFT code (PAW, 480 eV, dipole correction) relaxed up to 6 Å on each side of the interface, and the same atoms of each slab alone, for up to three pairs of endings. The values are those of the pair with the highest work of separation less the cost of its two cuts, which is the potential's less what the bare slabs gain in DFT. Band edges are those of the unstrained bulk crystals in HSE06, plus any spin–orbit shift from r²SCAN in VASP, lined up by the atoms' potentials in each slab's middle, and followed to the interface along any field there.", "check_against_measurements": {"summary": "The barriers were compared with published measurements on 249 pairs, whatever face was measured and with a pair's two barriers related by its measured gap, and were 0.45 eV off for electrons and 0.53 for holes (root mean square), with the largest misses on wide gaps. Their differences between two substrates under one metal beat predicting none, though for electrons only narrowly without the gaps of over 5 eV, but those between two metals on one substrate didn't: they were 0.44 eV off against 0.38, though 70% of those measured at 0.2 eV or more had the right sign. The works were compared with those of 62 pairs, mostly from liquid drops on ceramics or glass and then raised by 28% (the median by which the solid metals' calculated surface energies exceed their liquids' measured surface tensions), and were 0.76 J/m² too high on average, most of all on nitrides, SiC and diamond, and their differences were worse than predicting none (1.04 against 0.54 J/m²). The dipole is unchecked. Where two metals' barriers were calculated to differ by 0.65 eV or more, the measured difference was typically a third of that, so a ranking of metals is the calculation's, and may not hold in real contacts. The 25 electron barriers that were calculated at 0.6 eV or less, with 1.5 eV or more for holes, were 0.5 eV too low on average. About a fifth of the library was added after this comparison: most of its magnets, ordered alloys and semimetals, every crystal of over 24 atoms, and those with Pr, Nd or a noble gas. Eleven electron barriers with those metals, seven of them Cr's, were then 0.77 eV off, or 0.43 without Cr on BN, which was 2.2 eV too low. Three more were stopped unfinished.", "properties": {"electron barrier": {"bar": "missed, with an error in a change of substrate of 0.63 eV, against a bar of 0.40 and 1.31 for predicting no change", "least_change_taken_as_resolved": "0.65 eV"}, "hole barrier": {"bar": "missed, with an error in a change of substrate of 0.80 eV, against a bar of 0.40 and 1.71 for predicting no change", "least_change_taken_as_resolved": "0.8 eV"}}, "failed": {"a barrier's change between two metals on one substrate": "an error of 0.44 eV, against a bar of 0.40 and 0.38 for predicting no change", "work of separation": "an error in a change of 1.04 J/m², against a bar of 0.45 and 0.54 for predicting no change"}}, "known_limit": "Against measurements of liquid metals on crystals with a gap, this method's works of separation did worse than predicting no change. They are those of ideal, clean faces, and can be many times the measured ones, above all on diamond, SiC and nitrides.", "warnings": ["Nothing tests how far the two crystals would react in time, or whether this interface could be grown. Other faces, endings or oxygen contents can give very different values."], "caution": "Some of these results are doubtful; see the notes after them.", "substrate": {"formula": "LaSF", "space_group": "P4/nmm", "lattice_lengths_A": [4.039, 4.039, 6.932], "face": "(001)", "cells_in_the_ending": 1, "outer_planes_before_relaxing": "S, La at 0.8 Å, F₂ at 2.4 Å", "on_the_relaxed_bare_face": "each element's outermost atom lies at a depth of 0.0 Å for S, 0.9 Å for La and 2.5 Å for F", "hse06_gap_eV": 2.35, "r2scan_rvv10_gap_without_spin_orbit_coupling_eV": 1.82, "spin_orbit_coupling_included": true, "bare_ionisation_energy_eV": 7.01, "bare_electron_affinity_eV": 4.66}, "film": {"formula": "NiSi2", "space_group": "Fm-3m", "lattice_lengths_A": [5.375, 5.375, 5.375], "face": "(110)", "cells_in_the_ending": 1, "outer_planes_before_relaxing": "NiSi₂, NiSi₂ at 1.9 Å", "on_the_relaxed_bare_face": "each element's outermost atom lies at a depth of 0.0 Å for Si and 0.1 Å for Ni", "note": "The lattice lengths are the unstrained crystal's, and the bare levels the strained film's.", "bare_work_function_eV": 4.62}, "fit": "5 cells of NiSi₂(110) on 6 of LaSF(001), with [1-11] along [120], in 97.9 Å² and 213 atoms; the film is strained by +0.8% and −5.0% in the plane and +1.8% along its normal", "values": {"electron_barrier_eV": 0.01, "hole_barrier_eV": 2.35, "work_of_separation_J_per_m2": 0.49, "shortest_distance_across_A": 2.36, "interface_dipole_eV": -0.04}, "standard_errors": {"electron_barrier_eV": 0.2, "hole_barrier_eV": 0.2, "interface_dipole_eV": 0.2}, "definitions": {"electron_barrier_eV": "The substrate's conduction edge less the Fermi level.", "hole_barrier_eV": "The Fermi level less the substrate's valence edge.", "work_of_separation_J_per_m2": "The energy to part the interface into two relaxed slabs, with the film still strained.", "shortest_distance_across_A": "The shortest distance between an atom of the substrate and one of the film.", "interface_dipole_eV": "How far joining raises the film's levels against the substrate's, from where a common vacuum level puts them.", "standard_errors": "Rough allowances for tied endings, a field in a slab, charge in r²SCAN's bands or a semimetal's gap on the k-mesh. They aren't statistical, and leave out the method's own error."}, "search": ["the learned potential PET-MAD, with D3's dispersion, relaxed 32 placings, and has a work of separation of 0.56 J/m² for this one", "LaSF ends, before relaxing and in one cell of its face, in S, La at 0.8 Å, F₂ at 2.4 Å", "NiSi₂ ends, before relaxing and in one cell of its face, in NiSi₂, NiSi₂ at 1.9 Å"], "other_endings": [], "bonding": "shortest distance across 2.36 Å (Ni–S, the film's atom first); contacts within 1.17 times their covalent radii and 0.7 Å of both atoms' shortest: Ni–S 2.0 per nm² at 2.36–2.39 Å, Si–S 3.1 per nm² at 2.38–2.46 Å, Si–La 6.1 per nm² at 3.38–3.68 Å, Ni–La 2.0 per nm² at 3.41–3.44 Å", "structure": {"cell_A": [[4.039, 8.077, 0.0], [-8.077, 8.077, 0.0], [0.0, 0.0, 46.08]], "symbols": "S La F F La S S La F F La S S La F F La S S La F F La S S La F F La S S La F F La S S La F F La S S La F F La S S La F F La S S La F F La S S La F F La S S La F F La S S La F F La S S La F F La S S La F F La S S La F F La S S La F F La S S La F F La S Ni Si Si Ni Si Si Ni Si Si Ni Si Si Ni Si Si Ni Si Si Ni Si Si Ni Si Si Ni Si Si Ni Si Si Ni Si Si Ni Si Si Ni Si Si Ni Si Si Ni Si Si Ni Si Si Ni Si Si Ni Si Si Ni Si Si Ni Si Si Ni Si Si Ni Si Si Ni Si Si Ni Si Si Ni Si Si Ni Si Si Ni Si Si Ni Si Si Ni Si Si Ni Si Si Ni Si Si Ni Si Si Ni Si Si Ni Si Si Ni Si Si", "substrate_atoms": 108, "positions_from_the_learned_potential_A": [[-2.02, 4.04, 6.62], [-4.03, 6.05, 7.52], [-4.03, 4.03, 9.13], [-2.02, 6.05, 9.13], [-2.02, 4.04, 10.74], [-4.04, 6.06, 11.56], [-2.02, 4.04, 13.67], [-4.04, 6.06, 14.49], [-4.04, 4.04, 16.08], [-2.02, 6.06, 16.08], [-2.02, 4.04, 17.67], [-4.04, 6.06, 18.49], [-2.02, 4.04, 20.6], [-4.04, 6.07, 21.37], [-4.05, 4.12, 23.03], [-2.09, 6.07, 23.02], [-2.0, 4.08, 24.58], [-4.08, 6.13, 25.54], [-2.02, 8.08, 6.62], [-4.03, 10.09, 7.52], [-4.03, 8.07, 9.13], [-2.02, 10.09, 9.13], [-2.02, 8.08, 10.74], [-4.04, 10.1, 11.56], [-2.02, 8.08, 13.67], [-4.04, 10.1, 14.49], [-4.04, 8.08, 16.08], [-2.02, 10.1, 16.08], [-2.02, 8.08, 17.67], [-4.04, 10.1, 18.49], [-2.02, 8.08, 20.6], [-4.04, 10.09, 21.39], [-4.03, 8.09, 23.09], [-2.1, 10.1, 23.06], [-1.96, 8.05, 24.63], [-3.99, 10.0, 25.7], [-2.02, 12.12, 6.62], [-4.03, 14.13, 7.52], [-4.03, 12.11, 9.13], [-2.02, 14.13, 9.13], [-2.02, 12.11, 10.74], [-4.04, 14.14, 11.56], [-2.02, 12.12, 13.67], [-4.04, 14.14, 14.49], [-4.04, 12.12, 16.08], [-6.06, 6.06, 16.08], [-2.02, 12.12, 17.67], [-4.04, 14.14, 18.49], [-2.02, 12.12, 20.6], [-4.04, 14.12, 21.38], [-4.05, 12.07, 23.14], [-2.02, 14.13, 23.03], [-2.03, 12.15, 24.6], [-4.01, 14.1, 25.52], [-6.06, 8.08, 6.62], [0.0, 2.01, 7.52], [-8.07, 8.07, 9.13], [-6.06, 10.09, 9.13], [-6.06, 8.08, 10.74], [0.0, 2.02, 11.56], [-6.06, 8.08, 13.67], [0.0, 2.02, 14.49], [0.0, 0.0, 16.08], [-6.06, 10.1, 16.08], [-6.06, 8.08, 17.67], [0.0, 2.02, 18.49], [-6.06, 8.08, 20.6], [0.01, 2.01, 21.39], [-4.03, 16.09, 23.03], [-5.96, 10.09, 23.09], [-6.04, 8.04, 24.59], [0.0, 1.95, 25.26], [-6.06, 12.12, 6.62], [0.0, 6.05, 7.52], [0.01, 4.03, 9.13], [2.02, 6.05, 9.13], [-6.06, 12.11, 10.74], [0.0, 6.06, 11.56], [2.02, 4.04, 13.67], [0.0, 6.06, 14.49], [0.0, 4.04, 16.08], [2.02, 6.06, 16.08], [2.02, 4.04, 17.67], [0.0, 6.06, 18.49], [2.02, 4.04, 20.6], [0.0, 6.05, 21.41], [0.01, 3.98, 23.0], [2.1, 6.03, 23.03], [1.98, 4.05, 24.69], [0.0, 6.05, 25.22], [2.02, 8.08, 6.62], [0.0, 10.09, 7.52], [0.01, 8.07, 9.13], [2.02, 10.09, 9.13], [2.02, 8.08, 10.74], [0.0, 10.1, 11.56], [2.02, 8.08, 13.67], [0.0, 10.1, 14.49], [0.0, 8.08, 16.08], [2.02, 10.1, 16.08], [2.02, 8.08, 17.67], [0.0, 10.1, 18.49], [2.02, 8.08, 20.6], [-0.0, 10.11, 21.39], [0.01, 8.13, 22.99], [-2.02, 2.02, 23.01], [2.0, 8.04, 24.59], [-0.02, 10.19, 25.25], [1.17, 3.72, 39.36], [-1.11, 4.24, 39.46], [-2.2, 6.43, 39.46], [-1.66, 5.33, 37.38], [-0.67, 7.39, 37.53], [0.58, 4.89, 37.53], [1.17, 3.71, 35.56], [-1.07, 4.15, 35.56], [-2.25, 6.51, 35.56], [-1.66, 5.33, 33.65], [-0.67, 7.39, 33.65], [0.59, 4.88, 33.65], [1.17, 3.71, 31.77], [-1.08, 4.14, 31.75], [-2.25, 6.51, 31.75], [-1.67, 5.32, 29.93], [-0.66, 7.39, 29.82], [0.57, 4.9, 29.83], [1.17, 3.77, 28.0], [-1.12, 4.2, 27.88], [-2.17, 6.43, 27.92], [-1.25, 8.56, 39.36], [-3.53, 9.09, 39.46], [-4.63, 11.27, 39.46], [-4.08, 10.18, 37.38], [-3.09, 12.24, 37.53], [-1.84, 9.74, 37.53], [-1.25, 8.56, 35.56], [-3.49, 8.99, 35.56], [-4.67, 11.36, 35.56], [-4.08, 10.17, 33.65], [-3.09, 12.24, 33.65], [-1.84, 9.73, 33.65], [-1.25, 8.56, 31.77], [-3.49, 9.03, 31.68], [-4.67, 11.32, 31.69], [-4.08, 10.17, 29.72], [-3.09, 12.28, 29.72], [-1.8, 9.73, 29.79], [-1.28, 8.5, 27.98], [-3.47, 8.98, 27.78], [-4.74, 11.47, 27.94], [-3.67, 13.41, 39.36], [2.12, 5.86, 39.46], [1.03, 8.04, 39.46], [1.57, 6.95, 37.38], [2.57, 9.01, 37.53], [-4.26, 14.58, 37.53], [-3.68, 13.41, 35.56], [2.16, 5.76, 35.56], [0.98, 8.13, 35.56], [1.57, 6.94, 33.65], [2.56, 9.01, 33.65], [-4.26, 14.57, 33.65], [-3.69, 13.39, 31.7], [2.17, 5.77, 31.75], [0.99, 8.13, 31.75], [1.58, 6.96, 29.92], [2.59, 9.02, 29.79], [-4.24, 14.59, 29.71], [-3.63, 13.5, 27.75], [2.09, 5.86, 27.93], [1.02, 8.09, 27.89], [-2.06, 2.1, 39.36], [-0.3, 10.7, 39.46], [-1.4, 12.89, 39.46], [-0.85, 11.79, 37.38], [-3.9, 5.77, 37.53], [-2.65, 3.27, 37.53], [-2.06, 2.1, 35.56], [-0.26, 10.61, 35.56], [-1.44, 12.97, 35.56], [-0.85, 11.79, 33.65], [-3.9, 5.78, 33.65], [-2.65, 3.26, 33.65], [-2.06, 2.1, 31.76], [-0.27, 10.62, 31.74], [-1.44, 12.99, 31.77], [-0.88, 11.82, 29.94], [-3.92, 5.77, 29.71], [-2.67, 3.26, 29.79], [-2.06, 2.1, 27.97], [-0.27, 10.52, 27.54], [-1.38, 12.72, 27.88], [-4.48, 6.95, 39.36], [-6.76, 7.47, 39.46], [0.22, 1.58, 39.46], [-7.31, 8.56, 37.38], [-6.32, 10.62, 37.53], [-5.07, 8.12, 37.53], [-4.49, 6.94, 35.56], [-6.72, 7.38, 35.56], [0.17, 1.66, 35.56], [-7.31, 8.56, 33.65], [-6.33, 10.62, 33.65], [-5.07, 8.11, 33.65], [-4.48, 6.97, 31.7], [-6.71, 7.36, 31.76], [0.18, 1.66, 31.74], [-7.28, 8.54, 29.94], [-6.36, 10.63, 29.8], [-5.06, 8.08, 29.7], [-4.51, 6.86, 27.75], [-6.76, 7.63, 27.88], [0.2, 1.73, 27.56]], "relaxed_positions_A": [[-2.02, 4.04, 6.62], [-4.03, 6.05, 7.52], [-4.03, 4.03, 9.13], [-2.02, 6.05, 9.13], [-2.02, 4.04, 10.74], [-4.04, 6.06, 11.56], [-2.02, 4.04, 13.67], [-4.04, 6.06, 14.49], [-4.04, 4.04, 16.08], [-2.02, 6.06, 16.08], [-2.02, 4.04, 17.67], [-4.04, 6.06, 18.49], [-2.02, 4.04, 20.6], [-4.04, 6.07, 21.39], [-4.06, 4.12, 23.02], [-2.11, 6.07, 23.0], [-2.0, 4.08, 24.58], [-4.1, 6.14, 25.5], [-2.02, 8.08, 6.62], [-4.03, 10.09, 7.52], [-4.03, 8.07, 9.13], [-2.02, 10.09, 9.13], [-2.02, 8.08, 10.74], [-4.04, 10.1, 11.56], [-2.02, 8.08, 13.67], [-4.04, 10.1, 14.49], [-4.04, 8.08, 16.08], [-2.02, 10.1, 16.08], [-2.02, 8.08, 17.67], [-4.04, 10.1, 18.49], [-2.02, 8.08, 20.6], [-4.04, 10.1, 21.41], [-4.03, 8.1, 23.04], [-2.08, 10.11, 23.04], [-1.98, 8.06, 24.64], [-4.02, 10.01, 25.63], [-2.02, 12.12, 6.62], [-4.03, 14.13, 7.52], [-4.03, 12.11, 9.13], [-2.02, 14.13, 9.13], [-2.02, 12.11, 10.74], [-4.04, 14.14, 11.56], [-2.02, 12.12, 13.67], [-4.04, 14.14, 14.49], [-4.04, 12.12, 16.08], [-6.06, 6.06, 16.08], [-2.02, 12.12, 17.67], [-4.04, 14.14, 18.49], [-2.02, 12.12, 20.6], [-4.04, 14.12, 21.4], [-4.05, 12.07, 23.09], [-2.03, 14.13, 23.02], [-2.03, 12.15, 24.59], [-3.98, 14.08, 25.49], [-6.06, 8.08, 6.62], [0.0, 2.01, 7.52], [-8.07, 8.07, 9.13], [-6.06, 10.09, 9.13], [-6.06, 8.08, 10.74], [0.0, 2.02, 11.56], [-6.06, 8.08, 13.67], [0.0, 2.02, 14.49], [0.0, 0.0, 16.08], [-6.06, 10.1, 16.08], [-6.06, 8.08, 17.67], [0.0, 2.02, 18.49], [-6.06, 8.08, 20.6], [0.0, 2.01, 21.42], [-4.03, 16.09, 23.02], [-5.99, 10.09, 23.06], [-6.05, 8.05, 24.57], [-0.0, 1.97, 25.27], [-6.06, 12.12, 6.62], [0.0, 6.05, 7.52], [0.01, 4.03, 9.13], [2.02, 6.05, 9.13], [-6.06, 12.11, 10.74], [0.0, 6.06, 11.56], [2.02, 4.04, 13.67], [0.0, 6.06, 14.49], [0.0, 4.04, 16.08], [2.02, 6.06, 16.08], [2.02, 4.04, 17.67], [0.0, 6.06, 18.49], [2.02, 4.04, 20.6], [0.01, 6.06, 21.46], [0.01, 3.98, 22.98], [2.11, 6.04, 23.01], [1.99, 4.05, 24.69], [-0.0, 6.06, 25.14], [2.02, 8.08, 6.62], [0.0, 10.09, 7.52], [0.01, 8.07, 9.13], [2.02, 10.09, 9.13], [2.02, 8.08, 10.74], [0.0, 10.1, 11.56], [2.02, 8.08, 13.67], [0.0, 10.1, 14.49], [0.0, 8.08, 16.08], [2.02, 10.1, 16.08], [2.02, 8.08, 17.67], [0.0, 10.1, 18.49], [2.02, 8.08, 20.6], [-0.0, 10.11, 21.42], [0.0, 8.14, 22.97], [-2.02, 2.02, 22.99], [2.0, 8.04, 24.61], [-0.0, 10.18, 25.26], [1.17, 3.72, 39.38], [-1.11, 4.24, 39.49], [-2.2, 6.43, 39.49], [-1.65, 5.33, 37.41], [-0.66, 7.39, 37.56], [0.59, 4.89, 37.56], [1.17, 3.71, 35.58], [-1.06, 4.15, 35.58], [-2.25, 6.51, 35.58], [-1.66, 5.33, 33.68], [-0.67, 7.39, 33.68], [0.59, 4.88, 33.68], [1.17, 3.72, 31.79], [-1.08, 4.15, 31.76], [-2.24, 6.49, 31.77], [-1.67, 5.31, 29.91], [-0.67, 7.39, 29.82], [0.57, 4.89, 29.83], [1.17, 3.77, 27.99], [-1.11, 4.19, 27.84], [-2.17, 6.41, 27.91], [-1.25, 8.56, 39.38], [-3.53, 9.09, 39.49], [-4.62, 11.27, 39.49], [-4.08, 10.18, 37.41], [-3.09, 12.24, 37.56], [-1.84, 9.74, 37.56], [-1.25, 8.56, 35.58], [-3.49, 8.99, 35.58], [-4.67, 11.36, 35.58], [-4.08, 10.17, 33.68], [-3.09, 12.24, 33.68], [-1.84, 9.73, 33.68], [-1.25, 8.55, 31.8], [-3.48, 9.03, 31.69], [-4.68, 11.31, 31.7], [-4.08, 10.17, 29.72], [-3.08, 12.29, 29.72], [-1.81, 9.71, 29.8], [-1.29, 8.5, 27.97], [-3.47, 8.98, 27.79], [-4.74, 11.46, 27.92], [-3.67, 13.41, 39.38], [2.12, 5.85, 39.49], [1.03, 8.04, 39.49], [1.58, 6.95, 37.41], [2.57, 9.0, 37.56], [-4.26, 14.58, 37.56], [-3.68, 13.41, 35.58], [2.17, 5.76, 35.58], [0.98, 8.13, 35.58], [1.57, 6.94, 33.68], [2.56, 9.01, 33.68], [-4.26, 14.57, 33.68], [-3.7, 13.38, 31.72], [2.16, 5.78, 31.76], [0.99, 8.12, 31.76], [1.58, 6.97, 29.9], [2.59, 9.03, 29.79], [-4.25, 14.59, 29.71], [-3.62, 13.5, 27.75], [2.08, 5.86, 27.9], [1.0, 8.08, 27.84], [-2.06, 2.1, 39.38], [-0.3, 10.7, 39.49], [-1.39, 12.89, 39.49], [-0.85, 11.79, 37.41], [-3.89, 5.77, 37.56], [-2.64, 3.27, 37.56], [-2.06, 2.1, 35.58], [-0.26, 10.61, 35.58], [-1.44, 12.97, 35.58], [-0.85, 11.79, 33.68], [-3.9, 5.78, 33.68], [-2.64, 3.26, 33.68], [-2.06, 2.1, 31.79], [-0.26, 10.62, 31.76], [-1.45, 12.97, 31.77], [-0.87, 11.79, 29.95], [-3.91, 5.77, 29.7], [-2.67, 3.24, 29.8], [-2.07, 2.1, 27.96], [-0.28, 10.55, 27.62], [-1.39, 12.72, 27.89], [-4.48, 6.95, 39.38], [-6.76, 7.47, 39.49], [0.22, 1.58, 39.49], [-7.31, 8.56, 37.41], [-6.32, 10.62, 37.56], [-5.07, 8.12, 37.56], [-4.48, 6.94, 35.58], [-6.72, 7.38, 35.58], [0.18, 1.66, 35.58], [-7.31, 8.56, 33.68], [-6.32, 10.62, 33.68], [-5.07, 8.11, 33.68], [-4.47, 6.96, 31.72], [-6.71, 7.37, 31.78], [0.18, 1.65, 31.76], [-7.28, 8.55, 29.96], [-6.36, 10.64, 29.81], [-5.07, 8.07, 29.7], [-4.51, 6.86, 27.74], [-6.77, 7.62, 27.89], [0.18, 1.7, 27.63]], "largest_force_eV_per_A": 0.026}, "notes_on_the_results": {"warnings": ["The Fermi level has reached r²SCAN's own conduction band, whose carriers hold it back, so the barriers are less sure. The edges are read just behind the relaxed atoms."]}, "run_times": ["structure search with the learned potential PET-MAD and D3 (213 atoms): 414 s on 16 vCPUs (AMD EPYC).", "r²SCAN+rVV10 potentials and edges of a bulk crystal in our DFT code (6 atoms): 9 s on 16 vCPUs (Intel Xeon).", "HSE06 band edges of a bulk crystal in our DFT code (6 atoms): 19 s on 16 vCPUs (Intel Xeon).", "r²SCAN+rVV10 relaxation of a slab in our DFT code, 3 runs (105 to 213 atoms): 71 to 350 s each on 16 vCPUs (AMD EPYC, Intel Xeon).", "r²SCAN+rVV10 single point of a slab in our DFT code (213 atoms): 295 s on 60 vCPUs (Intel Xeon).", "r²SCAN+rVV10 single point of a slab in our DFT code, 2 runs (105 to 108 atoms): 65 to 104 s each on 16 vCPUs (AMD EPYC)."]}